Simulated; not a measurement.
{"formula": "P2Se7", "space_group": "P2_1/c", "property": "relaxed structure and formation energy", "method": {"name": "r²SCAN+rVV10", "program": "dft", "known_error": "On crystals of molecules or chains in our tests, it missed measured formation enthalpies by 0.07 eV per atom and volumes by 3% on average. Its competing phases and elements may have used any of our builds. Put on one zero, their energies agreed within 0.13 meV per atom in nine of ten, but about one magnetic run in fifty ended in another state."}, "notes": ["A learned potential took the relaxation's first steps, and DFT finished it. No distortion of lower symmetry was looked for, except any that an order of spins or orbitals brings, so the crystal may be unstable against one.", "The hull is built from a list of measured and predicted phases of these elements, in the same method. Most of those were relaxed by a learned potential and then loosely by DFT, which in a few left the potential's cell as it was.", "A label such as P1 counts that element's sites, in the structure's order.", "The gap in r²SCAN+rVV10 is typically 20 to 30% too narrow, by our tests."], "structure": {"cell": {"a": 6.692, "b": 11.226, "c": 13.458, "beta": 93.09}, "sites": [["P", "4e", 0.0255, 0.1787, 0.1015], ["P", "4e", 0.3535, 0.7087, 0.8182], ["Se", "4e", 0.0276, 0.643, 0.8203], ["Se", "4e", 0.0931, 0.2102, 0.9414], ["Se", "4e", 0.15, 0.6488, 0.1059], ["Se", "4e", 0.2478, 0.0598, 0.1578], ["Se", "4e", 0.2964, 0.612, 0.3937], ["Se", "4e", 0.4312, 0.7414, 0.6595], ["Se", "4e", 0.4278, 0.0968, 0.6136]], "relaxed_in": "r²SCAN+rVV10", "before_relaxation": {"source": "a guess, made by putting other elements into another crystal's structure, and relaxing or resizing it with learned potentials", "space_group": "P2_1/c", "cell": {"a": 6.704, "b": 11.876, "c": 13.933, "beta": 93.24}, "sites": [["P", "4e", 0.022, 0.1767, 0.0848], ["P", "4e", 0.3477, 0.7094, 0.8358], ["Se", "4e", 0.0166, 0.6546, 0.8397], ["Se", "4e", 0.0951, 0.2065, 0.9309], ["Se", "4e", 0.1479, 0.6621, 0.1195], ["Se", "4e", 0.2388, 0.0598, 0.1369], ["Se", "4e", 0.3067, 0.6208, 0.4095], ["Se", "4e", 0.4204, 0.7324, 0.681], ["Se", "4e", 0.4349, 0.0985, 0.604]]}}, "values": {"formation_energy_eV_per_atom": -0.037, "energy_above_hull_meV_per_atom": 2, "cohesive_energy_eV_per_atom": 2.93, "band_gap_eV": 1.39, "gap_is_direct": false, "least_direct_gap_eV": 1.41, "density_g_per_cm3": 4.04, "volume_Å3_per_atom": 28.04, "magnetic_order": "none", "dimensions_of_bonding": 1, "is_polar": false, "nearest_neighbours_Å": {"P–Se": 2.1, "Se–Se": 2.33}, "neighbours": {"P1 and P2": "4 Se at 2.10 to 2.30 Å", "Se1 and Se5": "2 P at 2.29 to 2.30 Å (84 to 85° apart)", "Se2 and Se6": "1 P at 2.25 to 2.26 Å and 1 Se at 2.33 Å (P–Se–Se 99 to 101°)", "Se3": "2 Se at 2.33 Å (105° apart)", "Se4 and Se7": "1 P at 2.10 to 2.11 Å"}, "lowest_mixture_of_other_formulas": [{"formula": "P2Se3", "space_group": "P2_1/c", "share_of_atoms": 0.556, "formation_energy_eV_per_atom": -0.069, "structure_is_by_analogy": true}, {"formula": "Se", "share_of_atoms": 0.444}], "energy_above_that_mixture_meV_per_atom": 2}, "notes_on_the_results": {"notes": ["Through its 4 Se, each P shares an edge with 1 P.", "The strongest bonds, judged by their lengths, form chains, and the shortest contact between those is Se–Se at 3.22 Å.", "The formation energy is relative to black P (measured enthalpies usually start from red P or else from white P, which lies higher) and trigonal Se.", "Another structure of this formula, one built by analogy with a form of P₂S₇, in space group P-1, lies 5 meV per atom below the crystal, which counts as a tie, and its volume is about 3% smaller.", "The relaxed crystal is itself among the listed phases, one built by analogy with a form of P₂S₇.", "No moments survive from a start with parallel spins.", "The band gap is indirect, from a point near k = (0.01, 0, −0.33) to a point near k = (0, 0.33, 0). At their nearest, the two edges' k-points lie 0.24 Å⁻¹ apart. The least direct gap lies at a point near k = (0.01, 0, −0.17). Here k is in the reciprocal axes of the conventional cell."]}, "run_times": {"relaxation_and_ground_state": ["The learned potential PET-MAD, first guess at the structure, which DFT may not use (36 atoms): 10 s on 4 vCPUs (Intel Xeon).", "r²SCAN+rVV10 single point (36 atoms, 8 k-points, spin-polarised): 13 s on 16 vCPUs (AMD EPYC).", "r²SCAN+rVV10 relaxation, 2 runs (36 atoms): 39 s (8 k-points, 14 steps) and 75 s (54 k-points, 2 steps) on 16 vCPUs.", "r²SCAN+rVV10 single point with band energies, 3 runs (36 atoms, 12 k-points): from 26 s (bands at 20 k-points) to 95 s (bands at 48 k-points) on 16 vCPUs (Intel Xeon), summing to 2.6 min.", "Together these used 76 vCPU-minutes."]}}